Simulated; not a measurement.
{"film": "amorphous In–Ga oxide (In:Ga = 1:1)", "defect": "two H in an oxygen vacancy", "series": "Pairs of H in oxygen vacancies in amorphous In–Ga oxide (In:Ga = 1:1), from site to site", "method": "Plane-wave PAW DFT in our DFT code, at the one k-point (¼, ¼, ¼) and at the film's own fixed lattice. r²SCAN found the structures, with the middle of a smooth cutoff at 330 eV in the searches and then at 540 eV. HSE06, DD-PBE0 and HISS are single points at those structures, at 510 eV. DD-PBE0 has 1/ε∞ = 0.275 of exact exchange, by the film's calculated ε∞, and HISS is a double range-separated hybrid. An even number of electrons was relaxed without spin, and then tested for a lower magnetic state in r²SCAN, but in the hybrids only at saddles with a narrow gap. \"HSE06, relaxed\" is no single point, but has each structure converged again in HSE06. At each charge DFT relaxed starting structures about the site, and for a full shell that stayed there a learned potential proposed more. The lowest form at the site was taken, which needn't be the lowest in the cell. Where hops were searched, it then settled, step by step, into any lower minimum that it reaches with its electrons kept, either over less than 0.2 eV or, if that minimum is no hop away, by a way no higher than its lowest hop. Values are for the settled form unless they say otherwise. At charge 0 only forms with both H on metals were searched, and others may lie lower. At +2, which was searched less widely, the pair is H₂, or one H on metal with a hydroxyl near it. A hop moves an O or H by over 1.5 Å to another site, or changes what an H is bonded to. It keeps any trapped electrons at every minimum and saddle on its way, and in r²SCAN has a barrier back of at least 0.15 eV. Its barrier is r²SCAN's highest saddle over the start, with no zero-point energy or correction for images. Where it has several, those within 0.1 eV of that one were tested too, and some lower ones, as where its prefactor is large. Its rate adds the waiting time over any of them that lengthens the wait by a quarter or more in some method. An untested one may still be the slowest. A rate is along that one way, and counts no time in any minimum but the start. A hop's end may fall further. A single hop may be undone, so these aren't the activation energies of diffusion. Climbing-image nudged elastic bands (NEBs) ran towards the likeliest neighbouring minima. A saddle was sought at each hump, and any that converged was relaxed down both sides, until saddles, or NEBs with no hump, joined the two ends, or a few rounds had run. The lowest hops found are given, with each sort of end in turn. Rates are from harmonic transition-state theory with quantum modes and no thermal expansion, times Skodje and Truhlar's tunnelling factor for a parabolic barrier. A prefactor is one saddle's rate divided by exp(−barrier/kT), so it includes the zero-point energy, which the barrier leaves out. Every method's rate has r²SCAN's prefactor, in which any other mode within 15 cm⁻¹ of zero counts as 15. The modes are the whole cell's, at the lower cutoff. Structures and charges are r²SCAN's. In, Ga and Zn count as bonded to O within 2.65, 2.35 and 2.5 Å, and to H within 2.45, 2.2 and 2.25. A bond to O is broken or made if it passes that by 0.15 Å on both sides. Coordinates are in Å from the O, the vacant site, the H or the middle of two H.", "film's_making": "The film is modelled by 8 cubic, periodic and stoichiometric cells of 180 atoms, with no surface and no hydrogen of their own. A learned potential cooled each from a melt, at 10 K/ps from 1,900 to 700 K, at no pressure. r²SCAN relaxed the cells to zero pressure, though a cube keeps a shear stress of about 1 GPa, and aged them: it put a vacancy (neutral, and +2) or a proton at each O, or a hydride beside each metal atom, relaxed, undid that and relaxed again, and kept any form that was over 0.04 eV lower with no O–O or metal–metal bond. A wider search can still find lower ones. A sputtered or ALD film isn't made so, and its structure may differ.", "known_errors": "At 34 sites r²SCAN's search was repeated with twice the effort and another seed. Of their 50 lowest barriers, 37 stayed within 0.05 eV. The rest moved by a median of 24%, and three several-fold, mostly as the defect began in another form. At the full cutoff and with opposite finite differences, 12 hops' r²SCAN prefactors moved by 0.08 of a decade (root mean square; 20%), but the harmonic approximation itself wasn't tested. Converged again in cells eight times as large, in r²SCAN at the lower cutoff, 61 barriers moved by 0.10 eV (root mean square; 12% of their mean), and most where the defect rearranges the film widely. Nine more had saddles whose filled level lay over r²SCAN's conduction edge or within 0.3 eV of it, and at least four of those ionised. Even with their electrons kept at the defect, the nine fell by 25% on average (17% in HSE06 at those structures), and two by over 75%. At the same structures, 31 r²SCAN barriers differed in VASP by 0.05 eV (root mean square; 6%). Against the RPA at the same structures, 36 barriers of defects with H were on average 12% lower in r²SCAN, and 7 to 8% in HSE06 and DD-PBE0, while HISS's scattered by 12%. For 24 of bare vacancies, the root mean square difference was 5% in HSE06 and DD-PBE0, 10% in r²SCAN and 14% in HISS.", "lab_check": "We found no measured barrier or rate that is known to be this defect's, so these values are unchecked. Models of films' anneals and transistors' drift that were built on like calculations have missed their tests against measurements.", "cell": {"atoms": "In36 Ga36 O108", "side_Å": 13.14, "film's_density_g/cm³": 6.02}, "site": "cell 1, site 140 (InGa2), an O that was chosen at random, apart from its cell's others", "charges": [{"charge": "0", "start": {"vacant_O_site_in_the_perfect_film": {"its_metals_(and_how_many_O_each_has)": "Ga at 1.84 Å (4 O), Ga at 1.86 Å (4 O), In at 2.08 Å (6 O)", "Bader_charge_e": -1.32, "electron's_potential_energy_over_the_mean_at_O_eV": -0.05}, "hydrogen_is": "two H on metals", "hydrogen": [{"nearest_O_Å": 2.497, "its_metals": "Ga at 1.60 Å (3 O), In at 1.97 Å (5 O)", "other_H_Å": 2.34, "Bader_charge_e": -0.44}, {"nearest_O_Å": 2.467, "its_metals": "Ga at 1.68 Å (4 O)", "other_H_Å": 2.34, "Bader_charge_e": -0.5}]}, "search": "31 relaxations at neighbouring places, 19 NEBs and 30 saddles", "ionising": "It can give electrons to the conduction band, as it becomes H₂. In r²SCAN the lowest such way found has its top 1.73 eV over the start. That is only an upper bound, and has no rate, since the band lies well over its true edge at this k-point.", "hops": [{"hop": "H moves among the metals", "saddles_on_the_way": 1, "H_moves_Å": [0.05, 4.08], "film's_change": {"furthest_move": "O by 2.00 Å", "move_over_0.5_Å": "7 O, 1 In and 1 Ga", "bonds_broken": "7 In–O and 1 Ga–O", "bonds_made": "6 In–O"}, "saddle": {"its_unstable_mode_moves_most": "H", "hydrogen": [{"nearest_O_Å": 2.513, "its_metals": "Ga at 1.64 Å (3 O), In at 1.99 Å (5 O)", "other_H_Å": 3.364, "Bader_charge_e": -0.46}, {"nearest_O_Å": 2.06, "its_metals": "Ga at 1.56 Å (5 O), In at 2.45 Å (6 O)", "other_H_Å": 3.364, "Bader_charge_e": -0.4}], "atoms_within_3.5_Å_of_the_moving_H_xyz": "H 0.00 0.00 0.00; Ga -0.28 0.64 -1.39; O 0.16 -0.35 2.02; O -0.06 -1.16 -2.15; In -1.19 1.33 1.67; O -0.62 2.42 -0.14; O 1.74 1.62 -1.24; O -2.14 0.81 -1.68; Ga 2.01 -0.30 2.23; Ga 0.36 -2.74 -1.23; In 1.38 2.75 0.53; Ga -0.63 -1.97 2.39; O 2.82 1.03 1.21; O -2.08 -2.13 1.30; O 0.61 -3.25 0.47; H 3.01 -1.44 -0.43; O 0.03 1.44 -3.16", "imaginary_wavenumber_cm⁻¹": 66}, "end": {"hydrogen_is": "two H on metals", "hydrogen": [{"nearest_O_Å": 2.464, "its_metals": "Ga at 1.60 Å (3 O), In at 1.97 Å (5 O)", "other_H_Å": 6.243, "Bader_charge_e": -0.44}, {"nearest_O_Å": 2.479, "its_metals": "Ga at 1.68 Å (4 O), In at 2.02 Å (5 O)", "other_H_Å": 6.243, "Bader_charge_e": -0.48}]}, "end_over_the_start_eV": {"r²SCAN": -0.32, "HSE06": -0.14, "DD-PBE0": -0.11, "HISS": 0.04, "HSE06, relaxed": -0.16}, "barrier_eV": {"r²SCAN": 0.76, "HSE06": 0.91, "DD-PBE0": 0.95, "HISS": 1.15, "HSE06, relaxed": 0.91}, "barrier's_range_across_methods": {"eV": 0.39, "percent_of_their_mean": 41}, "zero-point_change_eV": -0.07, "rates": {"100 °C": {"prefactor_THz": 170.0, "log10_of_the_rate_per_second": {"r²SCAN": 3.9, "HSE06": 1.9, "DD-PBE0": 1.4, "HISS": -1.4, "HSE06, relaxed": 1.9}, "range_in_decades": 5.3, "H's_rate_over_D's": 0.9}, "250 °C": {"prefactor_THz": 140.0, "log10_of_the_rate_per_second": {"r²SCAN": 6.8, "HSE06": 5.4, "DD-PBE0": 5.0, "HISS": 3.0, "HSE06, relaxed": 5.4}, "range_in_decades": 3.7, "H's_rate_over_D's": 0.9}, "400 °C": {"prefactor_THz": 130.0, "log10_of_the_rate_per_second": {"r²SCAN": 8.4, "HSE06": 7.3, "DD-PBE0": 7.0, "HISS": 5.5, "HSE06, relaxed": 7.3}, "range_in_decades": 2.9, "H's_rate_over_D's": 1.0}}}, {"hop": "from two H on metals to H₂", "saddles_on_the_way": 1, "H_moves_Å": [1.9, 1.03], "film's_change": {"furthest_move": "In by 0.29 Å"}, "saddle": {"its_unstable_mode_moves_most": "H", "hydrogen": [{"nearest_O_Å": 2.72, "its_metals": "Ga at 2.06 Å (3 O), In at 2.08 Å (5 O)", "other_H_Å": 1.034, "Bader_charge_e": -0.11}, {"nearest_O_Å": 2.553, "its_metals": "Ga at 1.85 Å (4 O)", "other_H_Å": 1.034, "Bader_charge_e": -0.35}], "atoms_within_3.5_Å_of_the_moving_H_xyz": "H 0.00 0.00 0.00; H -1.01 0.20 -0.14; Ga 1.69 -1.16 0.21; In 1.21 1.68 -0.15; Ga -2.08 -1.25 -0.57; O 0.49 -0.67 2.59; O -1.02 -1.52 -2.07; O 1.12 1.21 -2.31; O -1.82 -1.90 1.14; O 0.51 2.28 1.84; Ga -0.35 0.94 2.80; O 0.92 -2.78 0.77; O 1.94 -1.67 -1.72; In -0.59 0.29 -3.04; O -0.08 3.27 -0.63; O -2.17 0.80 2.45; Ga -0.28 -2.46 2.33; O 3.23 1.01 -0.40", "imaginary_wavenumber_cm⁻¹": 897}, "end": {"hydrogen_is": "H₂", "hydrogen": [{"nearest_O_Å": 2.569, "its_metals": "In at 2.43 Å (5 O)", "other_H_Å": 0.76, "Bader_charge_e": -0.14}, {"nearest_O_Å": 1.973, "other_H_Å": 0.76, "Bader_charge_e": 0.09}], "trapped_electrons": {"of_the_highest_filled_level": "Ga with 3 O has 22% (and gains 0.60 e), In with 5 O has 16% (and gains 0.53 e)", "closest_of_those_metals": "Ga–In at 2.71 Å, against 3.28 in the perfect film"}}, "end_over_the_start_eV": {"r²SCAN": 0.64, "HSE06": 0.65, "DD-PBE0": 0.68, "HISS": 0.79, "HSE06, relaxed": 0.65}, "barrier_eV": {"r²SCAN": 1.2, "HSE06": 1.29, "DD-PBE0": 1.34, "HISS": 1.52, "HSE06, relaxed": 1.29}, "barrier's_range_across_methods": {"eV": 0.32, "percent_of_their_mean": 24}, "zero-point_change_eV": -0.11, "rates": {"100 °C": {"prefactor_THz": 970.0, "log10_of_the_rate_per_second": {"HSE06": -2.4, "DD-PBE0": -3.1, "HISS": -5.6, "HSE06, relaxed": -2.4}, "range_in_decades": 3.2, "H's_rate_over_D's": 3.0}, "250 °C": {"prefactor_THz": 390.0, "log10_of_the_rate_per_second": {"HSE06": 2.2, "DD-PBE0": 1.7, "HISS": -0.1, "HSE06, relaxed": 2.2}, "range_in_decades": 2.3, "H's_rate_over_D's": 2.1}, "400 °C": {"prefactor_THz": 260.0, "log10_of_the_rate_per_second": {"HSE06": 4.8, "DD-PBE0": 4.4, "HISS": 3.0, "HSE06, relaxed": 4.8}, "range_in_decades": 1.8, "H's_rate_over_D's": 1.8}}, "notes": ["At the saddle, in r²SCAN, the highest filled level lies over the conduction edge or within 0.3 eV of it, so in a larger cell the band may take its electrons."]}, {"hop": "from two H on metals to one H on metal and a hydroxyl", "saddles_on_the_way": 2, "H_moves_Å": [2.6, 0.16], "film's_change": {"furthest_move": "In by 0.65 Å", "move_over_0.5_Å": "1 In", "bonds_broken": "1 In–O"}, "saddle": {"its_unstable_mode_moves_most": "H", "hydrogen": [{"nearest_O_Å": 1.295, "next_O_Å": 2.41, "between_those_O_Å": 2.93, "nearest_O's_metals": "In at 2.16 Å (5 O), In at 2.23 Å (6 O), In at 2.31 Å (7 O), In at 2.41 Å (5 O)", "other_H_Å": 3.107, "Bader_charge_e": -0.01}, {"nearest_O_Å": 2.582, "other_H_Å": 3.107, "Bader_charge_e": -0.51}], "imaginary_wavenumber_cm⁻¹": 1303}, "end": {"hydrogen_is": "one H on metal and a hydroxyl", "hydrogen": [{"nearest_O_Å": 0.969, "next_O_Å": 2.19, "between_those_O_Å": 2.83, "nearest_O's_metals": "In at 2.17 Å (5 O), In at 2.36 Å (4 O), In at 2.39 Å (6 O)", "other_H_Å": 4.59, "Bader_charge_e": 0.57}, {"nearest_O_Å": 2.402, "its_metals": "Ga at 1.71 Å (4 O), In at 2.10 Å (4 O)", "other_H_Å": 4.59, "Bader_charge_e": -0.51}], "trapped_electrons": {"of_the_highest_filled_level": "Ga with 3 O has 21% (and gains 0.61 e), In with 4 O has 16% (and gains 0.60 e)", "closest_of_those_metals": "Ga–In at 2.67 Å, against 3.28 in the perfect film"}}, "end_over_the_start_eV": {"r²SCAN": 0.52, "HSE06": 0.45, "DD-PBE0": 0.48, "HISS": 0.64, "HSE06, relaxed": 0.45}, "barrier's_range_across_methods": {"eV": 0.25, "percent_of_their_mean": 15}, "zero-point_change_eV": -0.09, "rates": {"100 °C": {"prefactor_THz": 5800.0, "log10_of_the_rate_per_second": {"r²SCAN": -4.9, "HSE06": -5.8, "DD-PBE0": -6.3, "HISS": -8.3, "HSE06, relaxed": -5.6}, "range_in_decades": 3.4, "H's_rate_over_D's": 4.0}, "250 °C": {"prefactor_THz": 1900.0, "log10_of_the_rate_per_second": {"r²SCAN": 0.5, "HSE06": -0.1, "DD-PBE0": -0.5, "HISS": -1.9, "HSE06, relaxed": 0.0}, "range_in_decades": 2.4, "H's_rate_over_D's": 2.2}, "400 °C": {"prefactor_THz": 1300.0, "log10_of_the_rate_per_second": {"r²SCAN": 3.7, "HSE06": 3.2, "DD-PBE0": 2.9, "HISS": 1.8, "HSE06, relaxed": 3.3}, "range_in_decades": 1.9, "H's_rate_over_D's": 1.8}}, "notes": ["Its prefactor is unusually large, as the modes are much softer at the saddle. The harmonic rate may be too high, or another of its saddles may limit it."]}, {"hop": "H moves among the metals", "saddles_on_the_way": 2, "H_moves_Å": [3.72, 1.24], "film's_change": {"furthest_move": "O by 0.81 Å", "move_over_0.5_Å": "3 O, 1 Ga and 1 In", "bonds_broken": "1 In–O and 1 Ga–O", "bonds_made": "2 In–O and 2 Ga–O"}, "saddle": {"its_unstable_mode_moves_most": "H", "hydrogen": [{"nearest_O_Å": 2.127, "its_metals": "Ga at 1.56 Å (3 O)", "other_H_Å": 2.627, "Bader_charge_e": -0.39}, {"nearest_O_Å": 2.605, "its_metals": "Ga at 1.76 Å (3 O), In at 1.98 Å (5 O)", "other_H_Å": 2.627, "Bader_charge_e": -0.52}], "atoms_within_3.5_Å_of_the_moving_H_xyz": "H 0.00 0.00 0.00; Ga -1.05 1.15 -0.06; O 1.52 -0.64 1.34; O -0.87 0.76 -2.02; O -1.55 0.46 1.69; O 0.71 -2.06 -1.34; Ga 2.36 0.84 0.62; H -0.12 2.62 0.22; O 2.25 0.49 -1.31; Ga 1.90 -1.98 0.10; Ga 0.08 -0.21 2.76; In 0.80 -0.45 -2.69; In -2.24 -1.49 1.14; O -0.68 -1.97 2.45; O 0.89 1.55 2.87; O -2.55 2.20 -0.62; O -3.35 -0.40 -0.58", "imaginary_wavenumber_cm⁻¹": 387}, "end": {"hydrogen_is": "two H on metals", "hydrogen": [{"nearest_O_Å": 2.251, "its_metals": "In at 1.83 Å (4 O), Ga at 1.84 Å (3 O)", "other_H_Å": 3.44, "Bader_charge_e": -0.45}, {"nearest_O_Å": 2.675, "its_metals": "Ga at 1.79 Å (3 O), In at 2.06 Å (5 O)", "other_H_Å": 3.44, "Bader_charge_e": -0.52}]}, "end_over_the_start_eV": {"r²SCAN": 1.12, "HSE06": 1.16, "DD-PBE0": 1.18, "HISS": 1.31, "HSE06, relaxed": 1.14}, "barrier_eV": {"r²SCAN": 1.85, "HSE06": 1.94, "DD-PBE0": 1.97, "HISS": 2.16, "HSE06, relaxed": 1.87}, "barrier's_range_across_methods": {"eV": 0.31, "percent_of_their_mean": 16}, "zero-point_change_eV": -0.06, "rates": {"100 °C": {"prefactor_THz": 380.0, "log10_of_the_rate_per_second": {"r²SCAN": -10.4, "HSE06": -11.6, "DD-PBE0": -12.1, "HISS": -14.6, "HSE06, relaxed": -10.7}, "range_in_decades": 4.2, "H's_rate_over_D's": 1.4}, "250 °C": {"prefactor_THz": 330.0, "log10_of_the_rate_per_second": {"r²SCAN": -3.3, "HSE06": -4.2, "DD-PBE0": -4.5, "HISS": -6.3, "HSE06, relaxed": -3.5}, "range_in_decades": 3.0, "H's_rate_over_D's": 1.3}, "400 °C": {"prefactor_THz": 320.0, "log10_of_the_rate_per_second": {"r²SCAN": 0.7, "HSE06": 0.0, "DD-PBE0": -0.3, "HISS": -1.7, "HSE06, relaxed": 0.5}, "range_in_decades": 2.4, "H's_rate_over_D's": 1.3}}}]}], "note_on_the_runs": "A run of rough relaxations has up to four, with the time of all and the steps of the longest.", "run_times": ["rough r²SCAN relaxations of a search, in our DFT code, 8 runs (181 atoms): 405 to 647 s each on 8 vCPUs (AMD EPYC).", "rough r²SCAN bands, with their saddles and descents, in our DFT code, 19 runs (181 atoms): 464 to 2,866 s each on 8 vCPUs (AMD EPYC).", "r²SCAN saddle search and single point, in our DFT code, 5 runs (181 atoms): 321 to 861 s each on 8 vCPUs (AMD EPYC, Intel Xeon).", "single points in HSE06, DD-PBE0, HISS, with the search for lower states, in our DFT code, 2 runs (181 atoms): 45 to 68 s each on one H100.", "HSE06 saddle search and single point, in our DFT code (181 atoms): 41 s on one H100.", "r²SCAN relaxation and single point, in our DFT code, 4 runs (181 atoms): 220 to 398 s each on 8 vCPUs (AMD EPYC).", "HSE06 relaxation and single point, in our DFT code (181 atoms): 25 s on one H100.", "the whole cell's rough r²SCAN force constants, by finite differences, in our DFT code, 4 runs (181 atoms): 205 to 243 s each on one H200.", "the whole cell's rough r²SCAN force constants, by finite differences, in our DFT code (181 atoms): 231 s on one H100.", "single points in HSE06, DD-PBE0, HISS, with the search for lower states, in our DFT code, 6 runs (181 atoms): 38 to 134 s each on one H200.", "HSE06 saddle search and single point, in our DFT code, 3 runs (181 atoms): 32 to 75 s each on one H200.", "HSE06 relaxation and single point, in our DFT code, 3 runs (181 atoms): 24 to 25 s each on one H200."]}